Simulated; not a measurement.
{"material": "Fm-3m PbTe(110) on P3₂21 CaIr₂P₂(10-10)", "family": "junctions of semiconductors and insulators", "design": {"substrate": "CaIr2P2", "film": "PbTe", "fit": 1}, "method": "One abrupt interface between two stoichiometric slabs in vacuum, at 0 K, with the film strained to the substrate. Indices are on the axes of each space group's standard setting. Each crystal was relaxed beforehand in r²SCAN+rVV10 in VASP. The learned potential PET-MAD ranked its faces and endings, and with D3 chose the arrangement, and but for magnetic metals and some other magnets set the film's thinning and inner displacements and each slab's far face, which DFT holds as they are. r²SCAN+rVV10 in our DFT code (PAW, 480 eV, dipole correction) relaxed up to 6 Å on each side of the interface, and the same atoms of each slab alone, for up to three pairs of endings. The values are those of the pair with the highest work of separation less the cost of its two cuts, which is the potential's less what the bare slabs gain in DFT. Band edges are those of the unstrained bulk crystals in HSE06, plus any spin–orbit shift, lined up by the atoms' potentials in each slab's middle, and followed to the interface along any field there. The spin–orbit shifts of CaIr₂P₂ and PbTe are HSE06's own, on that build. They're how far the whole zone's edges move, against the mean potential, when the coupling is turned on.", "check_against_measurements": {"summary": "The valence offsets were compared with published measurements on 103 pairs, whatever face was measured, and the conduction offsets on 40, many of them derived from measured gaps. They were 0.91 and 0.93 eV off (root mean square). Half of the valence offsets were within 0.38 eV, but 19 missed by over 1 eV, and the worst by 3.9 eV. Sorted afterwards, those with a face that is said to be made neutral by a partly filled plane, or with a warning of a field, did no better than predicting no change, and those with a gap of over 6 eV were about 1.2 eV off. The work and the dipole are unchecked. About a fifth of the library was added after this comparison: most of its magnets, ordered alloys and semimetals, every crystal of over 24 atoms, and those with Pr, Nd or a noble gas.", "properties": {"valence offset": {"bar": "missed, with a mean error in a change of 0.92 eV, against a bar of 0.35 and 1.76 for predicting no change", "least_change_taken_as_resolved": "0.95 eV"}, "conduction offset": {"bar": "missed, with a mean error in a change of 0.70 eV, against a bar of 0.35 and 1.42 for predicting no change", "least_change_taken_as_resolved": "0.95 eV"}}}, "known_limit": "Our DFT code often warns that a k-mesh, which is shifted off Γ, lacks the crystal's symmetry. For 107 bulk crystals with that warning, the HSE06 gaps were within 0.1 eV of VASP's. Its effect on the slabs is untested.", "warnings": ["Nothing tests how far the two crystals would react in time, or whether this interface could be grown. Other faces, endings or oxygen contents can give very different values."], "caution": "Some of these results are doubtful; see the notes after them.", "substrate": {"formula": "CaIr2P2", "space_group": "P3_221", "lattice_lengths_A": [6.59, 6.59, 7.04], "face": "(10-10)", "cells_in_the_ending": 1, "outer_planes_before_relaxing": "Ir, Ca at 0.7 Å, P at 1.0 Å, P at 1.7 Å (the cut goes through a plane of Ir₂, and leaves it partly filled, with Ir)", "on_the_relaxed_bare_face": "each element's outermost atom lies at a depth of 0.0 Å for Ir, 0.7 Å for Ca and 0.8 Å for P", "hse06_gap_eV": 0.6, "r2scan_rvv10_gap_without_spin_orbit_coupling_eV": 0.55, "spin_orbit_coupling_included": true, "bare_ionisation_energy_eV": 3.63, "bare_electron_affinity_eV": 3.03}, "film": {"formula": "PbTe", "space_group": "Fm-3m", "lattice_lengths_A": [6.508, 6.508, 6.508], "face": "(110)", "cells_in_the_ending": 1, "outer_planes_before_relaxing": "PbTe, PbTe at 2.3 Å", "on_the_relaxed_bare_face": "each element's outermost atom lies at a depth of 0.0 Å for Te and 0.2 Å for Pb", "note": "The lattice lengths are the unstrained crystal's, and the bare levels the strained film's.", "hse06_gap_eV": 0.2, "r2scan_rvv10_gap_without_spin_orbit_coupling_eV": 1.03, "spin_orbit_coupling_included": true, "bare_ionisation_energy_eV": 4.76, "bare_electron_affinity_eV": 4.56}, "fit": "3 cells of PbTe(110) on 2 of CaIr₂P₂(10-10), with [001] along [1-210], in 92.8 Å² and 180 atoms; the film is strained by +2.0% and +1.3% in the plane and −1.5% along its normal", "values": {"valence_offset_eV": null, "conduction_offset_eV": null, "work_of_separation_J_per_m2": 1.17, "shortest_distance_across_A": 2.67, "interface_dipole_eV": null, "alignment": null}, "standard_errors": {}, "definitions": {"valence_offset_eV": "The film's valence edge less the substrate's.", "conduction_offset_eV": "The film's conduction edge less the substrate's.", "work_of_separation_J_per_m2": "The energy to part the interface into two relaxed slabs, with the film still strained.", "shortest_distance_across_A": "The shortest distance between an atom of the substrate and one of the film.", "interface_dipole_eV": "How far joining raises the film's levels against the substrate's, from where a common vacuum level puts them."}, "search": ["the learned potential PET-MAD, with D3's dispersion, relaxed 32 placings, and has a work of separation of 1.23 J/m² for this one", "CaIr₂P₂ ends, before relaxing and in one cell of its face, in Ir, Ca at 0.7 Å, P at 1.0 Å, P at 1.7 Å (the cut goes through a plane of Ir₂, and leaves it partly filled, with Ir)", "PbTe ends, before relaxing and in one cell of its face, in PbTe, PbTe at 2.3 Å"], "other_endings": [], "bonding": "shortest distance across 2.67 Å (Te–Ir, the film's atom first); contacts within 1.17 times their covalent radii and 0.7 Å of both atoms' shortest: Te–Ir 2.2 per nm² at 2.67–2.68 Å, Pb–Ir 3.2 per nm² at 2.77–3.09 Å, Pb–P 2.2 per nm² at 2.89–2.92 Å, Te–Ca 2.2 per nm² at 3.12–3.20 Å, Pb–Ca 1.1 per nm² at 3.41 Å", "structure": {"cell_A": [[6.59, 0.0, 0.0], [0.0, 14.081, 0.0], [0.0, 0.0, 60.48]], "symbols": "Ir Ca P P Ir P Ca Ir Ir P Ir P P Ca Ir Ir Ca P P Ir P Ca Ir Ir P Ir P P Ca Ir Ir Ca P P Ir P Ca Ir Ir P Ir P P Ca Ir Ir Ca P P Ir P Ca Ir Ir P Ir P P Ca Ir Ir Ca P P Ir P Ca Ir Ir P Ir P P Ca Ir Ir Ca P P Ir P Ca Ir Ir P Ir P P Ca Ir Ir Ca P P Ir P Ca Ir Ir P Ir P P Ca Ir Ir Ca P P Ir P Ca Ir Ir P Ir P P Ca Ir Pb Te Pb Te Pb Te Pb Te Pb Te Pb Te Pb Te Pb Te Pb Te Pb Te Pb Te Pb Te Pb Te Pb Te Pb Te Pb Te Pb Te Pb Te Pb Te Pb Te Pb Te Pb Te Pb Te Pb Te Pb Te Pb Te Pb Te Pb Te Pb Te Pb Te", "substrate_atoms": 120, "positions_from_the_learned_potential_A": [[1.98, 5.87, 7.76], [4.63, 14.03, 8.42], [3.18, 4.25, 8.58], [1.87, 0.38, 9.22], [2.93, 2.34, 9.82], [5.25, 2.69, 9.71], [0.81, 4.68, 10.39], [4.32, 4.68, 10.6], [0.17, 1.18, 10.54], [5.24, 6.74, 11.21], [2.91, 14.08, 11.35], [1.85, 2.03, 11.85], [2.93, 4.99, 12.46], [4.68, 2.37, 12.7], [4.89, 5.87, 13.3], [1.6, 3.52, 13.47], [1.3, 0.0, 13.98], [6.23, 4.39, 14.3], [5.09, 0.3, 14.96], [6.14, 2.35, 15.46], [1.86, 2.65, 15.58], [3.98, 4.69, 16.24], [0.9, 4.69, 16.24], [3.4, 1.17, 16.24], [1.86, 6.74, 16.9], [6.14, 0.0, 17.02], [5.09, 2.05, 17.52], [6.23, 5.0, 18.18], [1.3, 2.35, 18.5], [1.6, 5.87, 19.0], [4.89, 3.52, 19.18], [4.6, 0.0, 19.69], [2.93, 4.39, 20.01], [1.8, 0.3, 20.66], [2.85, 2.35, 21.17], [5.15, 2.65, 21.29], [0.69, 4.69, 21.95], [4.19, 4.69, 21.95], [0.1, 1.17, 21.95], [5.15, 6.74, 22.6], [2.85, 0.0, 22.72], [1.8, 2.05, 23.23], [2.93, 5.0, 23.88], [4.6, 2.35, 24.21], [4.89, 5.87, 24.71], [1.6, 3.52, 24.88], [1.35, 14.06, 25.47], [6.22, 4.38, 25.69], [5.11, 0.3, 26.37], [6.17, 2.33, 26.81], [1.89, 2.62, 26.99], [4.03, 4.73, 27.67], [0.98, 4.68, 27.57], [3.41, 1.13, 27.65], [1.89, 6.67, 28.46], [6.15, 0.01, 28.42], [5.16, 2.03, 28.92], [6.36, 5.04, 29.53], [1.66, 2.59, 29.94], [4.92, 3.58, 30.43], [1.98, 12.91, 7.76], [4.63, 6.99, 8.42], [3.18, 11.29, 8.58], [1.87, 7.42, 9.22], [2.93, 9.38, 9.82], [5.25, 9.73, 9.71], [0.81, 11.72, 10.39], [4.32, 11.72, 10.6], [0.17, 8.22, 10.54], [5.24, 13.78, 11.21], [2.91, 7.04, 11.35], [1.85, 9.07, 11.85], [2.93, 12.03, 12.46], [4.68, 9.41, 12.7], [4.89, 12.91, 13.3], [1.6, 10.56, 13.47], [1.3, 7.04, 13.98], [6.23, 11.43, 14.3], [5.09, 7.34, 14.96], [6.14, 9.39, 15.46], [1.86, 9.69, 15.58], [3.98, 11.73, 16.24], [0.9, 11.73, 16.24], [3.4, 8.21, 16.24], [1.86, 13.78, 16.9], [6.14, 7.04, 17.02], [5.09, 9.09, 17.52], [6.23, 12.04, 18.18], [1.3, 9.39, 18.5], [1.6, 12.91, 19.0], [4.89, 10.56, 19.18], [4.6, 7.04, 19.69], [2.93, 11.43, 20.01], [1.8, 7.34, 20.66], [2.85, 9.39, 21.17], [5.15, 9.69, 21.29], [0.69, 11.73, 21.95], [4.19, 11.73, 21.95], [0.1, 8.21, 21.95], [5.15, 13.78, 22.6], [2.85, 7.04, 22.72], [1.8, 9.09, 23.23], [2.93, 12.04, 23.88], [4.6, 9.39, 24.21], [4.89, 12.91, 24.71], [1.59, 10.57, 24.87], [1.35, 7.02, 25.47], [6.21, 11.43, 25.71], [5.11, 7.35, 26.35], [6.17, 9.38, 26.82], [1.9, 9.68, 26.96], [4.02, 11.76, 27.7], [0.96, 11.74, 27.59], [3.41, 8.18, 27.65], [1.88, 13.73, 28.47], [6.18, 7.03, 28.37], [5.15, 9.01, 28.93], [6.32, 12.09, 29.55], [1.37, 9.41, 29.75], [5.05, 10.54, 30.46], [2.89, 3.03, 52.56], [5.89, 3.02, 52.72], [5.96, 0.67, 50.65], [2.64, 0.68, 50.54], [2.67, 3.02, 48.17], [5.97, 3.02, 48.17], [5.97, 0.68, 45.9], [2.67, 0.68, 45.9], [2.67, 3.02, 43.63], [5.97, 3.02, 43.63], [5.97, 0.68, 41.36], [2.67, 0.68, 41.36], [2.67, 3.02, 39.1], [5.97, 3.02, 39.1], [5.97, 0.68, 36.83], [2.67, 0.68, 36.83], [2.76, 2.96, 34.34], [6.04, 2.98, 34.57], [5.54, 1.14, 31.95], [2.55, 0.65, 32.26], [2.89, 7.72, 52.56], [5.89, 7.71, 52.72], [5.96, 5.37, 50.65], [2.64, 5.37, 50.54], [2.67, 7.72, 48.17], [5.97, 7.72, 48.17], [5.97, 5.37, 45.9], [2.67, 5.37, 45.9], [2.67, 7.72, 43.63], [5.97, 7.72, 43.63], [5.97, 5.37, 41.36], [2.67, 5.37, 41.36], [2.67, 7.72, 39.1], [5.97, 7.72, 39.1], [5.97, 5.37, 36.83], [2.67, 5.37, 36.83], [2.82, 7.79, 34.57], [5.89, 7.71, 34.66], [6.52, 5.25, 32.36], [3.12, 4.94, 31.9], [2.89, 12.41, 52.56], [5.89, 12.41, 52.72], [5.96, 10.06, 50.65], [2.64, 10.06, 50.54], [2.67, 12.41, 48.17], [5.97, 12.41, 48.17], [5.97, 10.06, 45.9], [2.67, 10.06, 45.9], [2.67, 12.41, 43.63], [5.97, 12.41, 43.63], [5.97, 10.06, 41.36], [2.67, 10.06, 41.36], [2.67, 12.41, 39.1], [5.97, 12.41, 39.1], [5.97, 10.06, 36.83], [2.67, 10.06, 36.83], [2.69, 12.54, 34.47], [5.92, 12.51, 34.6], [6.45, 10.16, 32.81], [3.03, 10.17, 32.24]], "relaxed_positions_A": [[1.98, 5.87, 7.76], [4.63, 14.03, 8.42], [3.18, 4.25, 8.58], [1.87, 0.38, 9.22], [2.93, 2.34, 9.82], [5.25, 2.69, 9.71], [0.81, 4.68, 10.39], [4.32, 4.68, 10.6], [0.17, 1.18, 10.54], [5.24, 6.74, 11.21], [2.91, 14.08, 11.35], [1.85, 2.03, 11.85], [2.93, 4.99, 12.46], [4.68, 2.37, 12.7], [4.89, 5.87, 13.3], [1.6, 3.52, 13.47], [1.3, 0.0, 13.98], [6.23, 4.39, 14.3], [5.09, 0.3, 14.96], [6.14, 2.35, 15.46], [1.86, 2.65, 15.58], [3.98, 4.69, 16.24], [0.9, 4.69, 16.24], [3.4, 1.17, 16.24], [1.86, 6.74, 16.9], [6.14, 0.0, 17.02], [5.09, 2.05, 17.52], [6.23, 5.0, 18.18], [1.3, 2.35, 18.5], [1.6, 5.87, 19.0], [4.89, 3.52, 19.18], [4.6, 0.0, 19.69], [2.93, 4.39, 20.01], [1.8, 0.3, 20.66], [2.85, 2.35, 21.17], [5.15, 2.65, 21.29], [0.69, 4.69, 21.95], [4.19, 4.69, 21.95], [0.1, 1.17, 21.95], [5.15, 6.74, 22.6], [2.85, 0.0, 22.72], [1.8, 2.05, 23.23], [2.93, 5.0, 23.88], [4.6, 2.35, 24.21], [4.89, 5.87, 24.71], [1.6, 3.52, 24.89], [1.29, 14.06, 25.41], [6.22, 4.38, 25.7], [5.05, 0.29, 26.38], [6.12, 2.32, 26.86], [1.84, 2.62, 27.0], [3.99, 4.71, 27.66], [0.9, 4.68, 27.65], [3.37, 1.12, 27.69], [1.79, 6.68, 28.37], [6.1, 0.02, 28.48], [5.1, 2.05, 28.95], [6.28, 5.03, 29.6], [1.5, 2.61, 29.96], [4.77, 3.63, 30.43], [1.98, 12.91, 7.76], [4.63, 6.99, 8.42], [3.18, 11.29, 8.58], [1.87, 7.42, 9.22], [2.93, 9.38, 9.82], [5.25, 9.73, 9.71], [0.81, 11.72, 10.39], [4.32, 11.72, 10.6], [0.17, 8.22, 10.54], [5.24, 13.78, 11.21], [2.91, 7.04, 11.35], [1.85, 9.07, 11.85], [2.93, 12.03, 12.46], [4.68, 9.41, 12.7], [4.89, 12.91, 13.3], [1.6, 10.56, 13.47], [1.3, 7.04, 13.98], [6.23, 11.43, 14.3], [5.09, 7.34, 14.96], [6.14, 9.39, 15.46], [1.86, 9.69, 15.58], [3.98, 11.73, 16.24], [0.9, 11.73, 16.24], [3.4, 8.21, 16.24], [1.86, 13.78, 16.9], [6.14, 7.04, 17.02], [5.09, 9.09, 17.52], [6.23, 12.04, 18.18], [1.3, 9.39, 18.5], [1.6, 12.91, 19.0], [4.89, 10.56, 19.18], [4.6, 7.04, 19.69], [2.93, 11.43, 20.01], [1.8, 7.34, 20.66], [2.85, 9.39, 21.17], [5.15, 9.69, 21.29], [0.69, 11.73, 21.95], [4.19, 11.73, 21.95], [0.1, 8.21, 21.95], [5.15, 13.78, 22.6], [2.85, 7.04, 22.72], [1.8, 9.09, 23.23], [2.93, 12.04, 23.88], [4.6, 9.39, 24.21], [4.89, 12.91, 24.71], [1.59, 10.57, 24.88], [1.29, 7.02, 25.41], [6.23, 11.43, 25.73], [5.05, 7.33, 26.38], [6.11, 9.37, 26.88], [1.83, 9.67, 26.97], [4.0, 11.75, 27.69], [0.91, 11.74, 27.69], [3.34, 8.15, 27.66], [1.79, 13.77, 28.37], [6.11, 7.03, 28.45], [5.04, 9.02, 28.95], [6.28, 12.06, 29.65], [1.33, 9.4, 29.77], [4.85, 10.58, 30.47], [3.12, 3.06, 52.55], [6.12, 3.05, 52.71], [6.18, 0.7, 50.63], [2.86, 0.71, 50.53], [2.9, 3.06, 48.15], [6.19, 3.06, 48.15], [6.19, 0.71, 45.88], [2.9, 0.71, 45.88], [2.9, 3.06, 43.62], [6.19, 3.06, 43.62], [6.19, 0.71, 41.35], [2.9, 0.71, 41.35], [2.9, 3.06, 39.08], [6.19, 3.06, 39.08], [6.19, 0.71, 36.82], [2.9, 0.71, 36.82], [3.0, 2.93, 34.23], [6.29, 2.98, 34.49], [5.92, 0.16, 31.56], [2.81, 0.62, 32.1], [3.12, 7.75, 52.55], [6.12, 7.75, 52.71], [6.18, 5.4, 50.63], [2.86, 5.4, 50.53], [2.9, 7.75, 48.15], [6.19, 7.75, 48.15], [6.19, 5.4, 45.88], [2.9, 5.4, 45.88], [2.9, 7.75, 43.62], [6.19, 7.75, 43.62], [6.19, 5.4, 41.35], [2.9, 5.4, 41.35], [2.9, 7.75, 39.08], [6.19, 7.75, 39.08], [6.19, 5.4, 36.82], [2.9, 5.4, 36.82], [3.01, 7.77, 34.68], [6.18, 7.8, 34.66], [6.23, 5.31, 32.48], [3.08, 5.09, 31.88], [3.12, 12.44, 52.55], [6.12, 12.44, 52.71], [6.18, 10.09, 50.63], [2.86, 10.09, 50.53], [2.9, 12.44, 48.15], [6.19, 12.44, 48.15], [6.19, 10.1, 45.88], [2.9, 10.1, 45.88], [2.9, 12.44, 43.62], [6.19, 12.44, 43.62], [6.19, 10.1, 41.35], [2.9, 10.1, 41.35], [2.9, 12.44, 39.08], [6.19, 12.44, 39.08], [6.19, 10.1, 36.82], [2.9, 10.1, 36.82], [2.83, 12.62, 34.49], [6.16, 12.5, 34.6], [6.4, 10.18, 32.73], [2.98, 10.13, 32.33]], "largest_force_eV_per_A": 0.018}, "notes_on_the_results": {"warnings": ["Alone, the slab of CaIr₂P₂ has states deep in its gap, as a face that isn't fully reconstructed does. Its bare levels, the dipole and the work may therefore be far from a real surface's, and so may the line-up where the crystals hardly bond.", "Spin–orbit coupling may close or invert PbTe's gap, so its edges may be out by a few tenths of an eV.", "The joined cell has next to no gap in r²SCAN, so the offsets depend on how the states there are filled.", "The comparison with measurements had no search of the whole zone, and took every spin–orbit shift from r²SCAN, so it doesn't test how the edges of CaIr₂P₂ and PbTe are found here."], "why_null": "Values of valence_offset_eV, conduction_offset_eV, interface_dipole_eV and alignment that aren't known to be sound are left out."}, "run_times": ["structure search with the learned potential PET-MAD and D3 (180 atoms): 211 s on 16 vCPUs (AMD EPYC).", "r²SCAN+rVV10 potentials and edges of a bulk crystal in our DFT code, 2 runs (2 to 15 atoms): 7 to 8 s each on 16 vCPUs (AMD EPYC, Intel Xeon).", "HSE06 band edges of a bulk crystal in our DFT code (15 atoms): 17 s on 60 vCPUs (AMD EPYC).", "HSE06 band edges of a bulk crystal in our DFT code (2 atoms): 7 s on 16 vCPUs (AMD EPYC).", "r²SCAN+rVV10 relaxation of a slab in our DFT code, 3 runs (60 to 180 atoms): 65 to 4,116 s each on 16 vCPUs (Intel Xeon).", "r²SCAN+rVV10 single point of a slab in our DFT code, 3 runs (60 to 180 atoms): 111 to 700 s each on 16 vCPUs (Intel Xeon).", "HSE06 band edges of CaIr₂P₂, at listed points and over the zone, in our DFT code (15 atoms): 28 s on 16 vCPUs (AMD EPYC).", "HSE06 band edges of CaIr₂P₂ over the zone, without and with spin–orbit coupling, each started from r²SCAN, in our DFT code (15 atoms): 440 s on 16 vCPUs (Intel Xeon).", "HSE06 band edges of PbTe, at listed points and over the zone, in our DFT code (2 atoms): 8 s on 16 vCPUs (AMD EPYC).", "HSE06 band edges of PbTe over the zone, without and with spin–orbit coupling, each started from r²SCAN, in our DFT code (2 atoms): 23 s on 16 vCPUs (Intel Xeon)."]}